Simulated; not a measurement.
{"formula": "Sb2O2(Se2O5)(SeO3)2", "space_group": "Pc", "property": "band gap", "method": {"name": "HSE06, without phonons or spin–orbit coupling, but for the values that name the coupling", "program": "dft", "known_error": "In our tests on 31 oxides and halides of Zn, Cd, Ga, In, Ge, Sn or Sb, HSE06's gap was nearly always narrower than the measured one, by 0.55 eV on average."}, "notes": ["The change that spin–orbit coupling makes to the gap is from HSE06 made self-consistent with it.", "Coordinates of k are in the reciprocal axes of the conventional cell."], "values": {"band_gap_eV": 3.7, "gap_type": "direct", "valence_top_at": "zone-boundary point k = (0.5, 0.5, 0)", "conduction_bottom_at": "zone-boundary point k = (0.5, 0.5, 0)", "least_direct_gap_eV": 3.7, "band_gap_with_spin_orbit_eV": 3.7, "least_direct_gap_with_spin_orbit_eV": 3.7}, "structure": {"cell": {"a": 11.117, "b": 6.852, "c": 7.29, "beta": 105.65}, "sites": [["Sb", "2a", 0, 0.0002, 0], ["Sb", "2a", 0.3522, 0.4981, 0.9351], ["Se", "2a", 0.0196, 0.4277, 0.7643], ["Se", "2a", 0.333, 0.0709, 0.1725], ["Se", "2a", 0.6673, 0.4346, 0.1372], ["Se", "2a", 0.688, 0.0177, 0.5036], ["O", "2a", 0.0012, 0.0938, 0.2495], ["O", "2a", 0.0347, 0.2784, 0.5817], ["O", "2a", 0.1709, 0.4452, 0.897], ["O", "2a", 0.1817, 0.0543, 0.0385], ["O", "2a", 0.319, 0.2222, 0.3541], ["O", "2a", 0.3479, 0.4064, 0.6833], ["O", "2a", 0.387, 0.2183, 0.0212], ["O", "2a", 0.5338, 0.4543, 0.4876], ["O", "2a", 0.5806, 0.0766, 0.3119], ["O", "2a", 0.6826, 0.2475, 0.9682], ["O", "2a", 0.7693, 0.4134, 0.5959], ["O", "2a", 0.8184, 0.0507, 0.4122], ["O", "2a", 0.9672, 0.2797, 0.9156]], "relaxed_in": "r²SCAN", "starting_structure": "a guess, made by putting other elements into another crystal's structure, and relaxing or resizing it with learned potentials"}, "ground_state": {"method": "r²SCAN", "program": "dft", "energy_above_hull_meV_per_atom": 0, "band_gap_eV": 2.8, "band_gap_with_spin_orbit_eV": 2.8, "magnetic_order": "none"}, "run_times": {"this_property": ["HSE06 single point with band energies (38 atoms, 24 k-points, bands at 4 k-points): 55 s on 32 vCPUs (AMD EPYC).", "HSE06 single point with band energies (38 atoms, 12 k-points, bands at 1 k-point): 34 s on 16 vCPUs (AMD EPYC).", "HSE06+SOC single point with band energies (38 atoms, 12 k-points, bands at 1 k-point): 3.3 min on 32 vCPUs (AMD EPYC).", "Together these used 2.4 vCPU-hours."]}}